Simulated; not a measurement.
{"material": "P6₃/mmc Ti₂GaC(10-10) on C2/m Al₂O₃(100)", "family": "metals on semiconductors and insulators", "design": {"substrate": "Al2O3 C2/m", "film": "Ti2GaC", "fit": 1}, "method": "One abrupt interface between two stoichiometric slabs in vacuum, at 0 K, with the film strained to the substrate. Indices are on the axes of each space group's standard setting. Each crystal was relaxed beforehand in r²SCAN+rVV10 in VASP. The learned potential PET-MAD ranked its faces and endings, and with D3 chose the arrangement, and but for magnetic metals and some other magnets set the film's thinning and inner displacements and each slab's far face, which DFT holds as they are. r²SCAN+rVV10 in our DFT code (PAW, 480 eV, dipole correction) relaxed up to 6 Å on each side of the interface, and the same atoms of each slab alone, for up to three pairs of endings. The values are those of the pair with the highest work of separation less the cost of its two cuts, which is the potential's less what the bare slabs gain in DFT. Band edges are those of the unstrained bulk crystals in HSE06, plus any spin–orbit shift from r²SCAN in VASP, lined up by the atoms' potentials in each slab's middle, and followed to the interface along any field there.", "check_against_measurements": {"summary": "The barriers were compared with published measurements on 249 pairs, whatever face was measured and with a pair's two barriers related by its measured gap, and were 0.45 eV off for electrons and 0.53 for holes (root mean square), with the largest misses on wide gaps. Their differences between two substrates under one metal beat predicting none, though for electrons only narrowly without the gaps of over 5 eV, but those between two metals on one substrate didn't: they were 0.44 eV off against 0.38, though 70% of those measured at 0.2 eV or more had the right sign. The works were compared with those of 62 pairs, mostly from liquid drops on ceramics or glass and then raised by 28% (the median by which the solid metals' calculated surface energies exceed their liquids' measured surface tensions), and were 0.76 J/m² too high on average, most of all on nitrides, SiC and diamond, and their differences were worse than predicting none (1.04 against 0.54 J/m²). The dipole is unchecked. Where two metals' barriers were calculated to differ by 0.65 eV or more, the measured difference was typically a third of that, so a ranking of metals is the calculation's, and may not hold in real contacts. The 25 electron barriers that were calculated at 0.6 eV or less, with 1.5 eV or more for holes, were 0.5 eV too low on average. About a fifth of the library was added after this comparison: most of its magnets, ordered alloys and semimetals, every crystal of over 24 atoms, and those with Pr, Nd or a noble gas. Eleven electron barriers with those metals, seven of them Cr's, were then 0.77 eV off, or 0.43 without Cr on BN, which was 2.2 eV too low. Three more were stopped unfinished.", "properties": {"electron barrier": {"bar": "missed, with an error in a change of substrate of 0.63 eV, against a bar of 0.40 and 1.31 for predicting no change", "least_change_taken_as_resolved": "0.65 eV"}, "hole barrier": {"bar": "missed, with an error in a change of substrate of 0.80 eV, against a bar of 0.40 and 1.71 for predicting no change", "least_change_taken_as_resolved": "0.8 eV"}}, "failed": {"a barrier's change between two metals on one substrate": "an error of 0.44 eV, against a bar of 0.40 and 0.38 for predicting no change", "work of separation": "an error in a change of 1.04 J/m², against a bar of 0.45 and 0.54 for predicting no change"}}, "known_limit": "Against measurements of liquid metals on crystals with a gap, this method's works of separation did worse than predicting no change. They are those of ideal, clean faces, and can be many times the measured ones, above all on diamond, SiC and nitrides. Our DFT code often warns that a k-mesh, which is shifted off Γ, lacks the crystal's symmetry. For 107 bulk crystals with that warning, the HSE06 gaps were within 0.1 eV of VASP's. Its effect on the slabs is untested.", "warnings": ["Nothing tests how far the two crystals would react in time, or whether this interface could be grown. Other faces, endings or oxygen contents can give very different values."], "substrate": {"formula": "Al2O3", "space_group": "C2/m", "lattice_lengths_A": [11.754, 2.903, 5.61], "face": "(100)", "cells_in_the_ending": 1, "outer_planes_before_relaxing": "AlO₂, Al at 0.9 Å, O₂ at 2.0 Å", "on_the_relaxed_bare_face": "each element's outermost atom lies at a depth of 0.0 Å for O and 0.3 Å for Al", "hse06_gap_eV": 6.64, "r2scan_rvv10_gap_without_spin_orbit_coupling_eV": 5.57, "spin_orbit_coupling_included": false, "bare_ionisation_energy_eV": 7.94, "bare_electron_affinity_eV": 1.3}, "film": {"formula": "Ti2GaC", "space_group": "P6_3/mmc", "lattice_lengths_A": [3.064, 3.064, 13.316], "face": "(10-10)", "cells_in_the_ending": 1, "outer_planes_before_relaxing": "Ga, Ti₂ at 0.9 Å, C₂ at 1.8 Å, Ti₂Ga at 2.7 Å", "on_the_relaxed_bare_face": "each element's outermost atom lies at a depth of 0.0 Å for Ga, 0.6 Å for Ti and 1.3 Å for C", "note": "The lattice lengths are the unstrained crystal's, and the bare levels the strained film's.", "bare_work_function_eV": 3.99}, "fit": "2 cells of Ti₂GaC(10-10) on 5 of Al₂O₃(100), with [1-210] along [011], in 81.4 Å² and 280 atoms; the film is strained by +3.3% and −3.5% in the plane and +0.1% along its normal", "values": {"electron_barrier_eV": 1.44, "hole_barrier_eV": 5.2, "work_of_separation_J_per_m2": 0.69, "shortest_distance_across_A": 2.16, "interface_dipole_eV": 1.25}, "standard_errors": {}, "definitions": {"electron_barrier_eV": "The substrate's conduction edge less the Fermi level.", "hole_barrier_eV": "The Fermi level less the substrate's valence edge.", "work_of_separation_J_per_m2": "The energy to part the interface into two relaxed slabs, with the film still strained.", "shortest_distance_across_A": "The shortest distance between an atom of the substrate and one of the film.", "interface_dipole_eV": "How far joining raises the film's levels against the substrate's, from where a common vacuum level puts them."}, "search": ["the learned potential PET-MAD, with D3's dispersion, relaxed 32 placings, and has a work of separation of 0.90 J/m² for this one", "Al₂O₃ ends, before relaxing and in one cell of its face, in AlO₂, Al at 0.9 Å, O₂ at 2.0 Å", "Ti₂GaC ends, before relaxing and in one cell of its face, in Ga, Ti₂ at 0.9 Å, C₂ at 1.8 Å, Ti₂Ga at 2.7 Å"], "other_endings": [], "bonding": "shortest distance across 2.16 Å (Ti–O, the film's atom first); contacts within 1.17 times their covalent radii and 0.7 Å of both atoms' shortest: Ti–O 4.9 per nm² at 2.16–2.28 Å, Ti–Al 2.5 per nm² at 2.71–2.73 Å", "structure": {"cell_A": [[2.903, 5.61, 0.0], [-11.611, 5.61, 0.0], [0.0, 0.0, 50.4]], "symbols": "O O Al Al O O Al Al O O O O Al Al O O Al Al O O O O Al Al O O Al Al O O O O Al Al O O Al Al O O O O Al Al O O Al Al O O O O Al Al O O Al Al O O O O Al Al O O Al Al O O O O Al Al O O Al Al O O O O Al Al O O Al Al O O O O Al Al O O Al Al O O O O Al Al O O Al Al O O O O Al Al O O Al Al O O O O Al Al O O Al Al O O O O Al Al O O Al Al O O O O Al Al O O Al Al O O O O Al Al O O Al Al O O O O Al Al O O Al Al O O O O Al Al O O Al Al O O O O Al Al O O Al Al O O O O Al Al O O Al Al O O Ga Ti Ti C C Ti Ti Ga Ti Ti Ga C C Ti Ti Ga Ti Ti Ga C C Ti Ti Ga Ti Ti Ga C C Ti Ti Ga Ti Ti Ga C C Ti Ti Ga Ga Ti Ti C C Ti Ti Ga Ti Ti Ga C C Ti Ti Ga Ti Ti Ga C C Ti Ti Ga Ti Ti Ga C C Ti Ti Ga Ti Ti Ga C C Ti Ti Ga", "substrate_atoms": 200, "positions_from_the_learned_potential_A": [[-7.26, 6.75, 7.14], [-7.26, 9.92, 7.17], [-8.71, 11.14, 7.4], [-7.26, 8.33, 7.98], [-8.71, 8.31, 9.0], [-8.71, 11.17, 9.22], [-10.16, 5.52, 10.19], [-8.71, 8.41, 10.88], [-7.26, 9.57, 10.97], [-7.26, 7.06, 11.08], [-8.71, 8.25, 12.83], [-5.81, 5.72, 12.95], [-7.26, 6.89, 13.0], [-8.71, 9.77, 13.76], [-7.26, 9.72, 14.75], [-7.26, 7.02, 14.85], [-8.71, 6.97, 15.84], [-7.26, 9.84, 16.6], [-8.71, 11.02, 16.65], [-5.81, 8.49, 16.77], [-7.26, 9.67, 18.53], [-7.26, 7.14, 18.66], [-8.71, 8.32, 18.7], [-10.16, 5.59, 19.47], [-8.71, 11.15, 20.45], [-8.71, 8.44, 20.56], [-7.26, 8.39, 21.54], [-8.71, 5.66, 22.31], [-7.26, 6.84, 22.35], [-7.26, 9.92, 22.48], [-8.7, 11.1, 24.26], [-5.79, 8.57, 24.36], [-7.23, 9.75, 24.38], [-8.69, 7.02, 25.11], [-7.26, 6.98, 26.14], [-7.19, 9.84, 26.27], [-8.69, 4.2, 27.33], [-7.18, 7.0, 27.97], [-5.77, 8.23, 28.14], [-5.79, 5.78, 28.18], [-4.35, 6.75, 7.14], [-7.26, 4.31, 7.17], [-8.71, 5.53, 7.4], [-4.35, 8.33, 7.98], [-5.81, 8.31, 9.0], [-8.71, 5.56, 9.22], [-7.26, 5.52, 10.19], [-5.8, 8.41, 10.88], [-7.26, 3.97, 10.97], [-4.35, 7.06, 11.08], [-5.81, 8.25, 12.83], [-2.9, 5.72, 12.95], [-4.35, 6.89, 13.0], [-5.81, 9.77, 13.76], [-7.26, 4.11, 14.75], [-4.35, 7.02, 14.85], [-5.81, 6.97, 15.84], [-7.26, 4.23, 16.6], [-8.71, 5.41, 16.65], [-5.81, 2.88, 16.77], [-7.26, 4.06, 18.53], [-4.35, 7.14, 18.66], [-5.81, 8.32, 18.7], [-7.26, 5.59, 19.47], [-8.71, 5.54, 20.45], [-5.81, 8.44, 20.56], [-4.35, 8.39, 21.54], [-5.81, 5.66, 22.31], [-4.35, 6.84, 22.35], [-7.26, 4.31, 22.48], [-8.7, 5.48, 24.24], [-5.8, 2.97, 24.39], [-7.25, 4.14, 24.4], [-5.81, 7.02, 25.14], [-4.35, 6.98, 26.11], [-7.26, 4.26, 26.34], [-5.81, 4.21, 27.33], [-4.35, 7.01, 27.92], [-2.92, 8.24, 28.15], [-2.93, 5.79, 28.17], [-1.45, 6.75, 7.14], [-4.35, 4.31, 7.17], [-5.81, 5.53, 7.4], [-4.35, 2.72, 7.98], [-2.9, 8.31, 9.0], [-5.8, 5.56, 9.22], [-4.35, 5.52, 10.19], [-2.9, 8.41, 10.88], [-4.35, 3.97, 10.97], [-1.45, 7.06, 11.08], [-2.9, 8.25, 12.83], [-0.0, 5.72, 12.95], [-1.45, 6.89, 13.0], [-5.81, 4.16, 13.76], [-4.35, 4.11, 14.75], [-1.45, 7.02, 14.85], [-2.9, 6.97, 15.84], [-4.35, 4.23, 16.6], [-5.81, 5.41, 16.65], [-2.9, 2.88, 16.77], [-4.35, 4.06, 18.53], [-1.45, 7.14, 18.66], [-2.9, 8.32, 18.7], [-4.35, 5.59, 19.47], [-5.81, 5.54, 20.45], [-5.81, 2.83, 20.56], [-4.35, 2.78, 21.54], [-2.9, 5.66, 22.31], [-1.45, 6.84, 22.35], [-4.35, 4.31, 22.48], [-5.81, 5.48, 24.26], [-2.92, 2.97, 24.34], [-4.36, 4.14, 24.4], [-2.89, 7.02, 25.14], [-1.44, 6.99, 26.14], [-4.35, 4.21, 26.34], [-2.91, 4.22, 27.34], [-1.52, 7.02, 27.97], [-2.87, 2.62, 28.25], [-0.12, 5.67, 28.22], [-10.16, 6.75, 7.14], [1.45, 4.31, 7.17], [0.0, 5.53, 7.4], [-10.16, 8.33, 7.98], [0.0, 2.7, 9.0], [0.0, 5.56, 9.22], [1.45, 5.52, 10.19], [0.0, 2.8, 10.88], [1.45, 3.97, 10.97], [-10.16, 7.06, 11.08], [0.0, 2.64, 12.83], [-8.71, 5.72, 12.95], [-10.16, 6.89, 13.0], [0.0, 4.16, 13.76], [1.45, 4.11, 14.75], [-10.16, 7.02, 14.85], [-0.0, 1.36, 15.84], [1.45, 4.23, 16.6], [-0.0, 5.41, 16.65], [-8.71, 8.49, 16.77], [1.45, 4.06, 18.53], [-10.16, 7.14, 18.66], [-0.0, 2.71, 18.7], [1.45, 5.59, 19.47], [-0.0, 5.54, 20.45], [-0.0, 2.83, 20.56], [-10.16, 8.39, 21.54], [0.0, 0.05, 22.31], [-10.16, 6.84, 22.35], [1.45, 4.31, 22.48], [-0.01, 5.48, 24.24], [-8.69, 8.59, 24.37], [1.45, 4.14, 24.37], [0.0, 1.41, 25.17], [-10.11, 7.01, 26.12], [1.45, 4.24, 26.27], [-8.67, 9.82, 27.18], [-10.2, 7.11, 27.95], [-8.58, 8.35, 28.19], [-8.74, 5.79, 28.26], [-1.45, 1.14, 7.14], [-1.45, 4.31, 7.17], [-2.9, 5.53, 7.4], [-1.45, 2.72, 7.98], [-2.9, 2.7, 9.0], [-2.9, 5.56, 9.22], [-1.45, 5.52, 10.19], [-2.9, 2.8, 10.88], [-1.45, 3.97, 10.97], [-1.45, 1.45, 11.08], [-2.9, 2.64, 12.83], [-0.0, 0.11, 12.95], [-1.45, 1.28, 13.0], [-2.9, 4.16, 13.76], [-1.45, 4.11, 14.75], [-1.45, 1.41, 14.85], [0.0, 6.97, 15.84], [-1.45, 4.23, 16.6], [-2.9, 5.41, 16.65], [-0.0, 2.88, 16.77], [-1.45, 4.06, 18.53], [-1.45, 1.53, 18.66], [-2.9, 2.71, 18.7], [-1.45, 5.59, 19.47], [-2.9, 5.54, 20.45], [-2.9, 2.83, 20.56], [-1.45, 2.78, 21.54], [-0.0, 5.66, 22.31], [-1.45, 1.23, 22.35], [-1.45, 4.31, 22.48], [-2.91, 5.48, 24.25], [-0.01, 2.97, 24.4], [-1.47, 4.14, 24.38], [-2.92, 1.41, 25.11], [-1.5, 1.34, 26.12], [-1.52, 4.25, 26.27], [-0.04, 4.21, 27.17], [-1.4, 1.29, 27.95], [-0.05, 2.63, 27.92], [0.06, 0.15, 27.98], [-5.09, 5.62, 43.26], [-6.29, 7.96, 42.51], [-2.44, 6.08, 42.51], [-2.12, 4.15, 41.82], [-8.06, 7.08, 41.82], [-8.3, 8.96, 40.85], [-0.42, 5.08, 40.85], [-4.36, 7.02, 40.82], [-7.0, 6.53, 39.99], [-3.18, 4.7, 39.99], [0.72, 2.82, 39.96], [-1.45, 5.6, 39.11], [-7.28, 8.44, 39.11], [-7.54, 10.33, 38.21], [0.26, 6.51, 38.21], [-3.64, 8.42, 38.26], [-6.27, 7.92, 37.35], [-2.46, 6.11, 37.35], [1.44, 4.22, 37.37], [-2.19, 4.21, 36.47], [-7.99, 7.02, 36.47], [-8.27, 8.92, 35.58], [-0.46, 5.12, 35.58], [-4.36, 7.02, 35.57], [-7.0, 6.51, 34.72], [-3.17, 4.72, 34.72], [0.78, 2.91, 34.81], [-1.47, 5.64, 33.82], [-7.26, 8.39, 33.82], [-7.53, 10.28, 32.91], [0.25, 6.55, 32.92], [-3.65, 8.4, 33.0], [-6.23, 7.87, 32.07], [-2.49, 6.17, 32.07], [1.44, 4.21, 32.31], [-2.25, 4.34, 31.11], [-7.85, 6.94, 31.06], [-8.3, 8.84, 30.39], [-0.42, 5.2, 30.39], [0.63, 2.56, 30.51], [-3.64, 8.42, 43.26], [-7.74, 5.15, 42.51], [-3.89, 3.28, 42.51], [-0.67, 6.96, 41.82], [-6.61, 9.88, 41.82], [-9.75, 6.15, 40.85], [-1.87, 2.28, 40.85], [-5.82, 4.21, 40.82], [-5.55, 9.34, 39.99], [-1.72, 7.5, 39.99], [2.17, 5.62, 39.96], [-2.9, 2.79, 39.11], [-8.73, 5.63, 39.11], [-8.99, 7.52, 38.21], [-1.19, 3.71, 38.21], [-5.09, 5.62, 38.26], [-7.72, 5.12, 37.35], [-3.92, 3.31, 37.35], [-0.01, 1.41, 37.37], [-0.74, 7.02, 36.47], [-6.54, 9.82, 36.47], [-9.72, 6.11, 35.58], [-1.91, 2.31, 35.58], [-5.81, 4.22, 35.57], [-5.55, 9.31, 34.72], [-1.72, 7.52, 34.72], [2.11, 5.52, 34.82], [-2.93, 2.84, 33.82], [-8.7, 5.59, 33.82], [-8.97, 7.49, 32.92], [-1.2, 3.76, 32.92], [-5.07, 5.65, 33.0], [-7.66, 5.05, 32.11], [-3.97, 3.38, 32.11], [-0.01, 1.41, 32.87], [-0.87, 7.11, 31.07], [-6.48, 9.7, 31.11], [-9.45, 5.93, 30.28], [-2.18, 2.5, 30.28], [2.26, 5.88, 30.54]], "relaxed_positions_A": [[-7.26, 6.75, 7.14], [-7.26, 9.92, 7.17], [-8.71, 11.14, 7.4], [-7.26, 8.33, 7.98], [-8.71, 8.31, 9.0], [-8.71, 11.17, 9.22], [-10.16, 5.52, 10.19], [-8.71, 8.41, 10.88], [-7.26, 9.57, 10.97], [-7.26, 7.06, 11.08], [-8.71, 8.25, 12.83], [-5.81, 5.72, 12.95], [-7.26, 6.89, 13.0], [-8.71, 9.77, 13.76], [-7.26, 9.72, 14.75], [-7.26, 7.02, 14.85], [-8.71, 6.97, 15.84], [-7.26, 9.84, 16.6], [-8.71, 11.02, 16.65], [-5.81, 8.49, 16.77], [-7.26, 9.67, 18.53], [-7.26, 7.14, 18.66], [-8.71, 8.32, 18.7], [-10.16, 5.59, 19.47], [-8.71, 11.15, 20.45], [-8.71, 8.44, 20.56], [-7.26, 8.39, 21.54], [-8.71, 5.66, 22.31], [-7.26, 6.84, 22.35], [-7.26, 9.92, 22.48], [-8.7, 11.1, 24.25], [-5.79, 8.56, 24.34], [-7.23, 9.75, 24.4], [-8.68, 7.02, 25.13], [-7.26, 6.98, 26.15], [-7.18, 9.84, 26.25], [-8.69, 4.21, 27.33], [-7.19, 7.0, 28.01], [-5.77, 8.23, 28.13], [-5.79, 5.78, 28.18], [-4.35, 6.75, 7.14], [-7.26, 4.31, 7.17], [-8.71, 5.53, 7.4], [-4.35, 8.33, 7.98], [-5.81, 8.31, 9.0], [-8.71, 5.56, 9.22], [-7.26, 5.52, 10.19], [-5.8, 8.41, 10.88], [-7.26, 3.97, 10.97], [-4.35, 7.06, 11.08], [-5.81, 8.25, 12.83], [-2.9, 5.72, 12.95], [-4.35, 6.89, 13.0], [-5.81, 9.77, 13.76], [-7.26, 4.11, 14.75], [-4.35, 7.02, 14.85], [-5.81, 6.97, 15.84], [-7.26, 4.23, 16.6], [-8.71, 5.41, 16.65], [-5.81, 2.88, 16.77], [-7.26, 4.06, 18.53], [-4.35, 7.14, 18.66], [-5.81, 8.32, 18.7], [-7.26, 5.59, 19.47], [-8.71, 5.54, 20.45], [-5.81, 8.44, 20.56], [-4.35, 8.39, 21.54], [-5.81, 5.66, 22.31], [-4.35, 6.84, 22.35], [-7.26, 4.31, 22.48], [-8.69, 5.48, 24.23], [-5.8, 2.96, 24.37], [-7.25, 4.13, 24.43], [-5.81, 7.02, 25.16], [-4.35, 6.98, 26.12], [-7.25, 4.25, 26.32], [-5.8, 4.21, 27.34], [-4.35, 7.01, 27.95], [-2.92, 8.25, 28.16], [-2.93, 5.8, 28.17], [-1.45, 6.75, 7.14], [-4.35, 4.31, 7.17], [-5.81, 5.53, 7.4], [-4.35, 2.72, 7.98], [-2.9, 8.31, 9.0], [-5.8, 5.56, 9.22], [-4.35, 5.52, 10.19], [-2.9, 8.41, 10.88], [-4.35, 3.97, 10.97], [-1.45, 7.06, 11.08], [-2.9, 8.25, 12.83], [0.0, 5.72, 12.95], [-1.45, 6.89, 13.0], [-5.81, 4.16, 13.76], [-4.35, 4.11, 14.75], [-1.45, 7.02, 14.85], [-2.9, 6.97, 15.84], [-4.35, 4.23, 16.6], [-5.81, 5.41, 16.65], [-2.9, 2.88, 16.77], [-4.35, 4.06, 18.53], [-1.45, 7.14, 18.66], [-2.9, 8.32, 18.7], [-4.35, 5.59, 19.47], [-5.81, 5.54, 20.45], [-5.81, 2.83, 20.56], [-4.35, 2.78, 21.54], [-2.9, 5.66, 22.31], [-1.45, 6.84, 22.35], [-4.35, 4.31, 22.48], [-5.81, 5.48, 24.25], [-2.92, 2.96, 24.33], [-4.36, 4.14, 24.43], [-2.89, 7.02, 25.16], [-1.44, 7.0, 26.16], [-4.35, 4.21, 26.33], [-2.91, 4.23, 27.34], [-1.51, 7.03, 28.02], [-2.88, 2.63, 28.23], [-0.13, 5.69, 28.18], [-10.16, 6.75, 7.14], [1.45, 4.31, 7.17], [0.0, 5.53, 7.4], [-10.16, 8.33, 7.98], [0.0, 2.7, 9.0], [0.0, 5.56, 9.22], [1.45, 5.52, 10.19], [0.0, 2.8, 10.88], [1.45, 3.97, 10.97], [-10.16, 7.06, 11.08], [0.0, 2.64, 12.83], [-8.71, 5.72, 12.95], [-10.16, 6.89, 13.0], [0.0, 4.16, 13.76], [1.45, 4.11, 14.75], [-10.16, 7.02, 14.85], [0.0, 1.36, 15.84], [1.45, 4.23, 16.6], [0.0, 5.41, 16.65], [-8.71, 8.49, 16.77], [1.45, 4.06, 18.53], [-10.16, 7.14, 18.66], [0.0, 2.71, 18.7], [1.45, 5.59, 19.47], [0.0, 5.54, 20.45], [0.0, 2.83, 20.56], [-10.16, 8.39, 21.54], [0.0, 0.05, 22.31], [-10.16, 6.84, 22.35], [1.45, 4.31, 22.48], [-0.01, 5.48, 24.23], [-8.69, 8.58, 24.35], [1.45, 4.13, 24.39], [-0.0, 1.41, 25.2], [-10.11, 7.02, 26.12], [1.46, 4.24, 26.26], [-8.66, 9.82, 27.18], [-10.19, 7.13, 27.95], [-8.58, 8.34, 28.16], [-8.73, 5.79, 28.24], [-1.45, 1.14, 7.14], [-1.45, 4.31, 7.17], [-2.9, 5.53, 7.4], [-1.45, 2.72, 7.98], [-2.9, 2.7, 9.0], [-2.9, 5.56, 9.22], [-1.45, 5.52, 10.19], [-2.9, 2.8, 10.88], [-1.45, 3.97, 10.97], [-1.45, 1.45, 11.08], [-2.9, 2.64, 12.83], [0.0, 0.11, 12.95], [-1.45, 1.28, 13.0], [-2.9, 4.16, 13.76], [-1.45, 4.11, 14.75], [-1.45, 1.41, 14.85], [0.0, 6.97, 15.84], [-1.45, 4.23, 16.6], [-2.9, 5.41, 16.65], [0.0, 2.88, 16.77], [-1.45, 4.06, 18.53], [-1.45, 1.53, 18.66], [-2.9, 2.71, 18.7], [-1.45, 5.59, 19.47], [-2.9, 5.54, 20.45], [-2.9, 2.83, 20.56], [-1.45, 2.78, 21.54], [0.0, 5.66, 22.31], [-1.45, 1.23, 22.35], [-1.45, 4.31, 22.48], [-2.91, 5.49, 24.24], [-0.01, 2.96, 24.38], [-1.47, 4.13, 24.4], [-2.93, 1.41, 25.14], [-1.5, 1.33, 26.12], [-1.52, 4.25, 26.25], [-0.04, 4.21, 27.18], [-1.41, 1.28, 27.96], [-0.06, 2.63, 27.9], [0.08, 0.15, 27.96], [-5.1, 5.62, 43.23], [-6.3, 7.96, 42.48], [-2.45, 6.08, 42.48], [-2.13, 4.16, 41.8], [-8.07, 7.08, 41.8], [-8.32, 8.96, 40.83], [-0.44, 5.08, 40.82], [-4.38, 7.02, 40.79], [-7.02, 6.53, 39.97], [-3.19, 4.7, 39.97], [0.71, 2.82, 39.94], [-1.46, 5.6, 39.09], [-7.29, 8.44, 39.09], [-7.55, 10.33, 38.19], [0.25, 6.52, 38.19], [-3.65, 8.42, 38.24], [-6.28, 7.92, 37.33], [-2.48, 6.11, 37.33], [1.43, 4.22, 37.35], [-2.2, 4.21, 36.44], [-8.01, 7.02, 36.44], [-8.28, 8.92, 35.56], [-0.47, 5.12, 35.56], [-4.37, 7.02, 35.55], [-7.01, 6.51, 34.68], [-3.19, 4.73, 34.69], [0.75, 2.88, 34.81], [-1.49, 5.64, 33.78], [-7.26, 8.39, 33.78], [-7.53, 10.28, 32.88], [0.22, 6.56, 32.87], [-3.67, 8.39, 32.99], [-6.23, 7.86, 32.03], [-2.52, 6.18, 32.04], [1.42, 4.2, 32.36], [-2.28, 4.35, 31.09], [-7.84, 6.92, 31.02], [-8.31, 8.84, 30.37], [-0.45, 5.19, 30.38], [0.64, 2.57, 30.48], [-3.65, 8.42, 43.23], [-7.75, 5.15, 42.48], [-3.9, 3.28, 42.48], [-0.68, 6.96, 41.8], [-6.62, 9.88, 41.8], [-9.77, 6.15, 40.83], [-1.89, 2.28, 40.82], [-5.83, 4.21, 40.79], [-5.56, 9.34, 39.97], [-1.74, 7.5, 39.97], [2.16, 5.62, 39.94], [-2.91, 2.8, 39.09], [-8.75, 5.63, 39.09], [-9.0, 7.52, 38.19], [-1.2, 3.71, 38.19], [-5.1, 5.62, 38.24], [-7.73, 5.12, 37.33], [-3.93, 3.31, 37.33], [-0.02, 1.41, 37.35], [-0.75, 7.02, 36.44], [-6.55, 9.82, 36.44], [-9.73, 6.11, 35.56], [-1.92, 2.32, 35.56], [-5.83, 4.22, 35.55], [-5.56, 9.31, 34.68], [-1.74, 7.53, 34.68], [2.11, 5.55, 34.8], [-2.95, 2.85, 33.79], [-8.71, 5.58, 33.79], [-8.98, 7.48, 32.87], [-1.22, 3.76, 32.89], [-5.08, 5.65, 32.99], [-7.66, 5.04, 32.09], [-4.0, 3.38, 32.09], [-0.02, 1.42, 32.79], [-0.92, 7.12, 31.01], [-6.48, 9.68, 31.07], [-9.47, 5.92, 30.27], [-2.18, 2.51, 30.27], [2.2, 5.87, 30.52]], "largest_force_eV_per_A": 0.065}, "run_times": ["structure search with the learned potential PET-MAD and D3 (280 atoms): 811 s on 16 vCPUs (AMD EPYC).", "r²SCAN+rVV10 potentials and edges of a bulk crystal in our DFT code (10 atoms): 5 s on 16 vCPUs (Intel Xeon).", "HSE06 band edges of a bulk crystal in our DFT code (10 atoms): 27 s on 16 vCPUs (Intel Xeon).", "r²SCAN+rVV10 relaxation of a slab in our DFT code, 3 runs (80 to 280 atoms): 140 to 2,083 s each on 16 vCPUs (Intel Xeon).", "r²SCAN+rVV10 single point of a slab in our DFT code (280 atoms): 934 s on 60 vCPUs (Intel Xeon).", "r²SCAN+rVV10 single point of a slab in our DFT code, 2 runs (80 to 200 atoms): 134 to 635 s each on 16 vCPUs (Intel Xeon)."]}